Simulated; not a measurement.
{"series": "Thermal ALD from Cu(P(CH3)3)(acac) and AlH3(N(CH3)3)", "what_changes": "the film or its face", "about": "These values are gathered from the members' own records, and the series may have further members that aren't given here. A pair of members is compared in the methods that have both. The methods disagree on it if two put it in opposite orders, each by more than any stated margin, and it's otherwise too close to tell if one is within that margin. Signs are counted likewise. A percentage is null where the mean size is within the margin. Agreement between methods doesn't show that they're right.", "quantities": [{"quantity": "the lowest temperature at which the precursor by itself goes on depositing its metal, or a carbide, nitride, oxide or phosphide of it, in K", "methods_and_checks": ["Our own mean-field simulations of thermal ALD on one face of the film, every 25 °C from 50 to 650 °C, with rate constants from plane-wave DFT: rev-vdW-DF2's structures and vibrations, and each functional's single points. Doses are 10 Pa of the precursor for 2 s and 100 Pa of each co-reactant for 10 s. optB88-vdW is close kin to rev-vdW-DF2, and RPBE has no dispersion, which can give a molecule a false barrier to landing. The model has only the film's own surface and buries free carbon only where a quantity says so, so it can miss the decomposition that ends a real window. It assumes that by-products never return, so that an uphill cycle can run, that a dose of Si or B limits itself, and that just one layer of a compound film can react in a cycle, and mixes freely. It also assumes that H and a co-reactant's own species don't crowd the precursor's, though in DFT's layers they do. Many windows rest on that, so a note gives rev-vdW-DF2's value with shared crowding where it differs. Each cycle has its own list of steps, whose choice can change a carbon-bearing precursor's growth hundreds of times, and decide whether there is any. A full layer can jam, since a step's products need their whole size in it, which can give a false lack of growth. Growth can be very sensitive to those sizes: making one residue 7% smaller cut one cycle's a hundredfold, and giving fragments that differ only in H their own sizes, in place of one, moved some onsets by over 200 K, in several functionals alike. Growth counts as the film's where it's near its composition, the precursor doesn't go on depositing with its residues, and no one foreign solid stays favoured, with over one atom a nm² of its foreign elements on the face, through all the doses (in unlimited growth, the precursor's) of the last cycle, or of most of the last ones where they swing. One usually is after some dose, so a real film may be impure. Growth doesn't count as self-limited where a longer dose of the precursor, or of a co-reactant with Al or Zn, was found to raise the deposit steeply, to several layers. All four functionals put every checked deposition from a halide, a carbonyl or RuO4 too far uphill, by about half of its enthalpy's mean size, so a lack of growth, or etching, may be false even where they agree. This model missed our pass mark against published processes (70% of each outcome right, and temperatures within 50 K, better than guessing their median and 75% in order). So did an earlier version, whose cases guided its changes. It ran at its own doses, on flat faces, and is fitted to no case, but wasn't built blind to any. Growth counted, self-limited or not, at any temperature that the paper tried, unless one foreign solid stayed favoured. The figures are rev-vdW-DF2's. Its new cases are too few for a pass. Of 6 processes that grew the metal, it grew it in 3, but all of those are just old cases with one more dose. In 6 that grew an oxide or a nitride, it grew no metal, but nothing else either. For 7 precursors, its temperatures of decomposition were a mean 219 K from the published ones (42% of the absolute temperature; +162 K with its sign), or 120 K (23%; +40 K) if their carbon can become graphite, against 85 K for guessing their median. Many of the published ones are only upper bounds, and one is disputed. On the old cases, which are no test of the changes, it grew the metal in 19 of the 24 that did (RPBE in 4, and rev-vdW-DF2 in 2 if every adsorbate crowds every other), and wrongly in 3 of the 11 that didn't. It was off by 78 K (16%; +58 K) in 18 lowest reported temperatures of growth, against 47 K for guessing, and by 267 K (50%; +255 K) in 8 of decomposition, or 126 K (24%; +37 K) with graphite, against 86 K. Temperatures outside 50 to 650 °C count as those ends, and without graphite 9 of the 15 precursors didn't decompose below 650 °C. Most of the processes that grew the metal burn the ligands of Ru, Rh or Ir, and none confirms the model's growth from a chloride, or of a silicide or an aluminide. The model also missed our pass mark on published processes for Co, Cu, Ni, Pt, W and four nitrides, with no silicide or aluminide among them. They were listed beforehand, but the model was then changed after runs on closely related cycles, and a few weren't calculated. In rev-vdW-DF2 it grew the metal in 13 of 15 that did (7 if every adsorbate crowds every other, and 4 in RPBE), though two of those were only a Cu precursor's own decomposition. The count stayed at 13 until more of nitrogen's steps were added, which made it 14, but that came after these results had been seen, so the gain is no test. It grew the metal in just 2 of 12 more that had been set aside as poorer tests. It grew a conducting nitride in 2 of 10 that did, and only from 450 °C. Of 28 that gave an oxide, another nitride or nothing, it wrongly grew the conductor in 11 (4 with that crowding), and nothing in 14. With O₂ or O₃ as the only co-reactant, all 12 processes of Co, Cu, Ni and W really gave oxides, but it gave the metal in 7. It was off by a mean 122 K (23% of the absolute temperature; +89 K with its sign) in 11 lowest reported temperatures of growth, most of all on the nitrides, against 79 K for guessing their median. In 11 temperatures of decomposition, many only bounds and none on Cu or Ni, it was off by 264 K (51%; +264 K), or 135 K (26%; +84 K) with graphite, against 66 K. Those figures count as 650 °C the 2 that didn't grow below that, and the 7 that didn't decompose (1 with graphite)."], "members": [{"member": "Cu(111)", "note": "No temperature can be given in RPBE. Perhaps lower in rev-vdW-DF2, r²SCAN+rVV10 and optB88-vdW. The precursor's carbon has no sink in the model's main runs, so any that stays shuts the face, and limits the growth by assumption. A lack of deposition by the precursor alone, or a window's upper end, is therefore no sign that it's stable. In the other limit, if its carbon can also become graphite with no barrier, which may be too easy, the precursor alone first goes on depositing at 50 °C in rev-vdW-DF2. Only bare C atoms and chains become graphite, so any other fragments can jam the face, and delay that by over 100 K.", "rev-vdW-DF2": 323.0, "r²SCAN+rVV10": 323.0, "optB88-vdW": 323.0}, {"member": "η₂-CuAl(001)", "note": "No temperature can be given in rev-vdW-DF2, r²SCAN+rVV10 and optB88-vdW. Any metal from the precursor by itself grows at this compound face's rates, though it would soon cover the face, so such growth may be false. The precursor's carbon has no sink in the model's main runs, so any that stays shuts the face, and limits the growth by assumption. A lack of deposition by the precursor alone, or a window's upper end, is therefore no sign that it's stable. In the other limit, if its carbon can also become graphite with no barrier, which may be too easy, the precursor alone still stops up to 650 °C in rev-vdW-DF2. Other residues, or fragments that don't reach bare C, can still shut the face, so that is no sign of stability either. Near or below the simulated amounts of O*, DFT's layers rebuild the face or react, so their saturation is unsure, and a real face may go on reacting.", "RPBE": 898.0}, {"member": "θ-CuAl₂(001)", "note": "No temperature can be given in rev-vdW-DF2, r²SCAN+rVV10, optB88-vdW and RPBE. As the precursor lands, a ligand already lets go of much of its hold on the metal, so its binding includes that, and its first barriers aren't those of the whole molecule. Whether a search finds such a form is partly chance, and can make similar precursors' binding differ by over 2 eV. The precursor's carbon has no sink in the model's main runs, so any that stays shuts the face, and limits the growth by assumption. A lack of deposition by the precursor alone, or a window's upper end, is therefore no sign that it's stable. In the other limit, if its carbon can also become graphite with no barrier, which may be too easy, the precursor alone still stops up to 650 °C in rev-vdW-DF2. Other residues, or fragments that don't reach bare C, can still shut the face, so that is no sign of stability either. Near or below the simulated amounts of O*, DFT's layers rebuild the face or react, so their saturation is unsure, and a real face may go on reacting."}, {"member": "θ-CuAl₂(101)", "note": "With shared crowding, 923 K. Any metal from the precursor by itself grows at this compound face's rates, though it would soon cover the face, so such growth may be false. As the precursor lands, a ligand already lets go of much of its hold on the metal, so its binding includes that, and its first barriers aren't those of the whole molecule. Whether a search finds such a form is partly chance, and can make similar precursors' binding differ by over 2 eV. The precursor's carbon has no sink in the model's main runs, so any that stays shuts the face, and limits the growth by assumption. A lack of deposition by the precursor alone, or a window's upper end, is therefore no sign that it's stable. In the other limit, if its carbon can also become graphite with no barrier, which may be too easy, the precursor alone still stops up to 650 °C in rev-vdW-DF2. Other residues, or fragments that don't reach bare C, can still shut the face, so that is no sign of stability either. Near or below the simulated amounts of O*, DFT's layers rebuild the face or react, so their saturation is unsure, and a real face may go on reacting.", "rev-vdW-DF2": 848.0, "r²SCAN+rVV10": 923.0, "optB88-vdW": 873.0, "RPBE": 873.0}], "agreement": {"margin": 25.0, "all methods but RPBE": {"on_each_member's_sign": {"agree": 2, "disagree": 0}, "on_each_pair's_order": {"agree": 1, "disagree": 0}}, "all methods": {"on_each_member's_sign": {"agree": 2, "disagree": 0}, "on_each_pair's_order": {"agree": 1, "disagree": 0}}, "r²SCAN+rVV10 against rev-vdW-DF2": {"on_each_member's_sign": {"agree": 2, "disagree": 0}, "on_each_pair's_order": {"agree": 1, "disagree": 0}, "mean_difference": 37.5, "mean_absolute_difference_as_percent_of_the_mean_size": 6.4, "mean_absolute_difference_in_changes_between_members_as_percent_of_their_mean_size": 14.3}, "optB88-vdW against rev-vdW-DF2": {"on_each_member's_sign": {"agree": 2, "disagree": 0}, "on_each_pair's_order": {"agree": 1, "disagree": 0}, "mean_difference": 12.5, "mean_absolute_difference_as_percent_of_the_mean_size": 2.1, "mean_absolute_difference_in_changes_between_members_as_percent_of_their_mean_size": 4.8}}}, {"quantity": "the lowest temperature at which one dose of the precursor by itself leaves a C atom a nm² in broken ligands, in K", "methods_and_checks": ["Our own mean-field simulations of thermal ALD on one face of the film, every 25 °C from 50 to 650 °C, with rate constants from plane-wave DFT: rev-vdW-DF2's structures and vibrations, and each functional's single points. Doses are 10 Pa of the precursor for 2 s and 100 Pa of each co-reactant for 10 s. optB88-vdW is close kin to rev-vdW-DF2, and RPBE has no dispersion, which can give a molecule a false barrier to landing. The model has only the film's own surface and buries free carbon only where a quantity says so, so it can miss the decomposition that ends a real window. It assumes that by-products never return, so that an uphill cycle can run, that a dose of Si or B limits itself, and that just one layer of a compound film can react in a cycle, and mixes freely. It also assumes that H and a co-reactant's own species don't crowd the precursor's, though in DFT's layers they do. Many windows rest on that, so a note gives rev-vdW-DF2's value with shared crowding where it differs. Each cycle has its own list of steps, whose choice can change a carbon-bearing precursor's growth hundreds of times, and decide whether there is any. A full layer can jam, since a step's products need their whole size in it, which can give a false lack of growth. Growth can be very sensitive to those sizes: making one residue 7% smaller cut one cycle's a hundredfold, and giving fragments that differ only in H their own sizes, in place of one, moved some onsets by over 200 K, in several functionals alike. Growth counts as the film's where it's near its composition, the precursor doesn't go on depositing with its residues, and no one foreign solid stays favoured, with over one atom a nm² of its foreign elements on the face, through all the doses (in unlimited growth, the precursor's) of the last cycle, or of most of the last ones where they swing. One usually is after some dose, so a real film may be impure. Growth doesn't count as self-limited where a longer dose of the precursor, or of a co-reactant with Al or Zn, was found to raise the deposit steeply, to several layers. All four functionals put every checked deposition from a halide, a carbonyl or RuO4 too far uphill, by about half of its enthalpy's mean size, so a lack of growth, or etching, may be false even where they agree. This model missed our pass mark against published processes (70% of each outcome right, and temperatures within 50 K, better than guessing their median and 75% in order). So did an earlier version, whose cases guided its changes. It ran at its own doses, on flat faces, and is fitted to no case, but wasn't built blind to any. Growth counted, self-limited or not, at any temperature that the paper tried, unless one foreign solid stayed favoured. The figures are rev-vdW-DF2's. Its new cases are too few for a pass. Of 6 processes that grew the metal, it grew it in 3, but all of those are just old cases with one more dose. In 6 that grew an oxide or a nitride, it grew no metal, but nothing else either. For 7 precursors, its temperatures of decomposition were a mean 219 K from the published ones (42% of the absolute temperature; +162 K with its sign), or 120 K (23%; +40 K) if their carbon can become graphite, against 85 K for guessing their median. Many of the published ones are only upper bounds, and one is disputed. On the old cases, which are no test of the changes, it grew the metal in 19 of the 24 that did (RPBE in 4, and rev-vdW-DF2 in 2 if every adsorbate crowds every other), and wrongly in 3 of the 11 that didn't. It was off by 78 K (16%; +58 K) in 18 lowest reported temperatures of growth, against 47 K for guessing, and by 267 K (50%; +255 K) in 8 of decomposition, or 126 K (24%; +37 K) with graphite, against 86 K. Temperatures outside 50 to 650 °C count as those ends, and without graphite 9 of the 15 precursors didn't decompose below 650 °C. Most of the processes that grew the metal burn the ligands of Ru, Rh or Ir, and none confirms the model's growth from a chloride, or of a silicide or an aluminide. The model also missed our pass mark on published processes for Co, Cu, Ni, Pt, W and four nitrides, with no silicide or aluminide among them. They were listed beforehand, but the model was then changed after runs on closely related cycles, and a few weren't calculated. In rev-vdW-DF2 it grew the metal in 13 of 15 that did (7 if every adsorbate crowds every other, and 4 in RPBE), though two of those were only a Cu precursor's own decomposition. The count stayed at 13 until more of nitrogen's steps were added, which made it 14, but that came after these results had been seen, so the gain is no test. It grew the metal in just 2 of 12 more that had been set aside as poorer tests. It grew a conducting nitride in 2 of 10 that did, and only from 450 °C. Of 28 that gave an oxide, another nitride or nothing, it wrongly grew the conductor in 11 (4 with that crowding), and nothing in 14. With O₂ or O₃ as the only co-reactant, all 12 processes of Co, Cu, Ni and W really gave oxides, but it gave the metal in 7. It was off by a mean 122 K (23% of the absolute temperature; +89 K with its sign) in 11 lowest reported temperatures of growth, most of all on the nitrides, against 79 K for guessing their median. In 11 temperatures of decomposition, many only bounds and none on Cu or Ni, it was off by 264 K (51%; +264 K), or 135 K (26%; +84 K) with graphite, against 66 K. Those figures count as 650 °C the 2 that didn't grow below that, and the 7 that didn't decompose (1 with graphite)."], "members": [{"member": "Cu(111)", "note": "None up to 923 K in RPBE. Perhaps lower in r²SCAN+rVV10. The precursor's carbon has no sink in the model's main runs, so any that stays shuts the face, and limits the growth by assumption. A lack of deposition by the precursor alone, or a window's upper end, is therefore no sign that it's stable. In the other limit, if its carbon can also become graphite with no barrier, which may be too easy, the precursor alone first goes on depositing at 50 °C in rev-vdW-DF2. Only bare C atoms and chains become graphite, so any other fragments can jam the face, and delay that by over 100 K.", "rev-vdW-DF2": 398.0, "r²SCAN+rVV10": 323.0, "optB88-vdW": 448.0}, {"member": "η₂-CuAl(001)", "note": "Perhaps lower in rev-vdW-DF2, r²SCAN+rVV10, optB88-vdW and RPBE. Any metal from the precursor by itself grows at this compound face's rates, though it would soon cover the face, so such growth may be false. The precursor's carbon has no sink in the model's main runs, so any that stays shuts the face, and limits the growth by assumption. A lack of deposition by the precursor alone, or a window's upper end, is therefore no sign that it's stable. In the other limit, if its carbon can also become graphite with no barrier, which may be too easy, the precursor alone still stops up to 650 °C in rev-vdW-DF2. Other residues, or fragments that don't reach bare C, can still shut the face, so that is no sign of stability either. Near or below the simulated amounts of O*, DFT's layers rebuild the face or react, so their saturation is unsure, and a real face may go on reacting.", "rev-vdW-DF2": 323.0, "r²SCAN+rVV10": 323.0, "optB88-vdW": 323.0, "RPBE": 323.0}, {"member": "θ-CuAl₂(001)", "note": "Perhaps lower in rev-vdW-DF2, r²SCAN+rVV10, optB88-vdW and RPBE. As the precursor lands, a ligand already lets go of much of its hold on the metal, so its binding includes that, and its first barriers aren't those of the whole molecule. Whether a search finds such a form is partly chance, and can make similar precursors' binding differ by over 2 eV. The precursor's carbon has no sink in the model's main runs, so any that stays shuts the face, and limits the growth by assumption. A lack of deposition by the precursor alone, or a window's upper end, is therefore no sign that it's stable. In the other limit, if its carbon can also become graphite with no barrier, which may be too easy, the precursor alone still stops up to 650 °C in rev-vdW-DF2. Other residues, or fragments that don't reach bare C, can still shut the face, so that is no sign of stability either. Near or below the simulated amounts of O*, DFT's layers rebuild the face or react, so their saturation is unsure, and a real face may go on reacting.", "rev-vdW-DF2": 323.0, "r²SCAN+rVV10": 323.0, "optB88-vdW": 323.0, "RPBE": 323.0}, {"member": "θ-CuAl₂(101)", "note": "Perhaps lower in rev-vdW-DF2, r²SCAN+rVV10 and optB88-vdW. Any metal from the precursor by itself grows at this compound face's rates, though it would soon cover the face, so such growth may be false. As the precursor lands, a ligand already lets go of much of its hold on the metal, so its binding includes that, and its first barriers aren't those of the whole molecule. Whether a search finds such a form is partly chance, and can make similar precursors' binding differ by over 2 eV. The precursor's carbon has no sink in the model's main runs, so any that stays shuts the face, and limits the growth by assumption. A lack of deposition by the precursor alone, or a window's upper end, is therefore no sign that it's stable. In the other limit, if its carbon can also become graphite with no barrier, which may be too easy, the precursor alone still stops up to 650 °C in rev-vdW-DF2. Other residues, or fragments that don't reach bare C, can still shut the face, so that is no sign of stability either. Near or below the simulated amounts of O*, DFT's layers rebuild the face or react, so their saturation is unsure, and a real face may go on reacting.", "rev-vdW-DF2": 323.0, "r²SCAN+rVV10": 323.0, "optB88-vdW": 323.0, "RPBE": 373.0}], "agreement": {"margin": 25.0, "all methods but RPBE": {"on_each_member's_sign": {"agree": 4, "disagree": 0}, "on_each_pair's_order": {"agree": 0, "disagree": 0, "too_close_to_tell": 6}}, "all methods": {"on_each_member's_sign": {"agree": 4, "disagree": 0}, "on_each_pair's_order": {"agree": 0, "disagree": 0, "too_close_to_tell": 6}}, "r²SCAN+rVV10 against rev-vdW-DF2": {"on_each_member's_sign": {"agree": 4, "disagree": 0}, "on_each_pair's_order": {"agree": 0, "disagree": 0, "too_close_to_tell": 6}, "mean_difference": -18.8, "mean_absolute_difference_as_percent_of_the_mean_size": 5.5, "mean_absolute_difference_in_changes_between_members_as_percent_of_their_mean_size": 100.0}, "optB88-vdW against rev-vdW-DF2": {"on_each_member's_sign": {"agree": 4, "disagree": 0}, "on_each_pair's_order": {"agree": 3, "disagree": 0, "too_close_to_tell": 3}, "mean_difference": 12.5, "mean_absolute_difference_as_percent_of_the_mean_size": 3.7, "mean_absolute_difference_in_changes_between_members_as_percent_of_their_mean_size": 66.7}, "RPBE against rev-vdW-DF2": {"on_each_member's_sign": {"agree": 3, "disagree": 0}, "on_each_pair's_order": {"agree": 0, "disagree": 0, "too_close_to_tell": 3}, "mean_difference": 16.7, "mean_absolute_difference_as_percent_of_the_mean_size": 5.2, "mean_absolute_difference_in_changes_between_members_as_percent_of_their_mean_size": null}}}, {"quantity": "the width of the film's window of self-limited growth up to 400 °C, in K (25 for each temperature in it)", "methods_and_checks": ["Our own mean-field simulations of thermal ALD on one face of the film, every 25 °C from 50 to 650 °C, with rate constants from plane-wave DFT: rev-vdW-DF2's structures and vibrations, and each functional's single points. Doses are 10 Pa of the precursor for 2 s and 100 Pa of each co-reactant for 10 s. optB88-vdW is close kin to rev-vdW-DF2, and RPBE has no dispersion, which can give a molecule a false barrier to landing. The model has only the film's own surface and buries free carbon only where a quantity says so, so it can miss the decomposition that ends a real window. It assumes that by-products never return, so that an uphill cycle can run, that a dose of Si or B limits itself, and that just one layer of a compound film can react in a cycle, and mixes freely. It also assumes that H and a co-reactant's own species don't crowd the precursor's, though in DFT's layers they do. Many windows rest on that, so a note gives rev-vdW-DF2's value with shared crowding where it differs. Each cycle has its own list of steps, whose choice can change a carbon-bearing precursor's growth hundreds of times, and decide whether there is any. A full layer can jam, since a step's products need their whole size in it, which can give a false lack of growth. Growth can be very sensitive to those sizes: making one residue 7% smaller cut one cycle's a hundredfold, and giving fragments that differ only in H their own sizes, in place of one, moved some onsets by over 200 K, in several functionals alike. Growth counts as the film's where it's near its composition, the precursor doesn't go on depositing with its residues, and no one foreign solid stays favoured, with over one atom a nm² of its foreign elements on the face, through all the doses (in unlimited growth, the precursor's) of the last cycle, or of most of the last ones where they swing. One usually is after some dose, so a real film may be impure. Growth doesn't count as self-limited where a longer dose of the precursor, or of a co-reactant with Al or Zn, was found to raise the deposit steeply, to several layers. All four functionals put every checked deposition from a halide, a carbonyl or RuO4 too far uphill, by about half of its enthalpy's mean size, so a lack of growth, or etching, may be false even where they agree. This model missed our pass mark against published processes (70% of each outcome right, and temperatures within 50 K, better than guessing their median and 75% in order). So did an earlier version, whose cases guided its changes. It ran at its own doses, on flat faces, and is fitted to no case, but wasn't built blind to any. Growth counted, self-limited or not, at any temperature that the paper tried, unless one foreign solid stayed favoured. The figures are rev-vdW-DF2's. Its new cases are too few for a pass. Of 6 processes that grew the metal, it grew it in 3, but all of those are just old cases with one more dose. In 6 that grew an oxide or a nitride, it grew no metal, but nothing else either. For 7 precursors, its temperatures of decomposition were a mean 219 K from the published ones (42% of the absolute temperature; +162 K with its sign), or 120 K (23%; +40 K) if their carbon can become graphite, against 85 K for guessing their median. Many of the published ones are only upper bounds, and one is disputed. On the old cases, which are no test of the changes, it grew the metal in 19 of the 24 that did (RPBE in 4, and rev-vdW-DF2 in 2 if every adsorbate crowds every other), and wrongly in 3 of the 11 that didn't. It was off by 78 K (16%; +58 K) in 18 lowest reported temperatures of growth, against 47 K for guessing, and by 267 K (50%; +255 K) in 8 of decomposition, or 126 K (24%; +37 K) with graphite, against 86 K. Temperatures outside 50 to 650 °C count as those ends, and without graphite 9 of the 15 precursors didn't decompose below 650 °C. Most of the processes that grew the metal burn the ligands of Ru, Rh or Ir, and none confirms the model's growth from a chloride, or of a silicide or an aluminide. The model also missed our pass mark on published processes for Co, Cu, Ni, Pt, W and four nitrides, with no silicide or aluminide among them. They were listed beforehand, but the model was then changed after runs on closely related cycles, and a few weren't calculated. In rev-vdW-DF2 it grew the metal in 13 of 15 that did (7 if every adsorbate crowds every other, and 4 in RPBE), though two of those were only a Cu precursor's own decomposition. The count stayed at 13 until more of nitrogen's steps were added, which made it 14, but that came after these results had been seen, so the gain is no test. It grew the metal in just 2 of 12 more that had been set aside as poorer tests. It grew a conducting nitride in 2 of 10 that did, and only from 450 °C. Of 28 that gave an oxide, another nitride or nothing, it wrongly grew the conductor in 11 (4 with that crowding), and nothing in 14. With O₂ or O₃ as the only co-reactant, all 12 processes of Co, Cu, Ni and W really gave oxides, but it gave the metal in 7. It was off by a mean 122 K (23% of the absolute temperature; +89 K with its sign) in 11 lowest reported temperatures of growth, most of all on the nitrides, against 79 K for guessing their median. In 11 temperatures of decomposition, many only bounds and none on Cu or Ni, it was off by 264 K (51%; +264 K), or 135 K (26%; +84 K) with graphite, against 66 K. Those figures count as 650 °C the 2 that didn't grow below that, and the 7 that didn't decompose (1 with graphite)."], "members": [{"member": "Cu(111)", "note": "The precursor's carbon has no sink in the model's main runs, so any that stays shuts the face, and limits the growth by assumption. A lack of deposition by the precursor alone, or a window's upper end, is therefore no sign that it's stable. In the other limit, if its carbon can also become graphite with no barrier, which may be too easy, the precursor alone first goes on depositing at 50 °C in rev-vdW-DF2. Only bare C atoms and chains become graphite, so any other fragments can jam the face, and delay that by over 100 K.", "rev-vdW-DF2": 0.0, "r²SCAN+rVV10": 0.0, "optB88-vdW": 0.0, "RPBE": 0.0}, {"member": "η₂-CuAl(001)", "note": "Any metal from the precursor by itself grows at this compound face's rates, though it would soon cover the face, so such growth may be false. The precursor's carbon has no sink in the model's main runs, so any that stays shuts the face, and limits the growth by assumption. A lack of deposition by the precursor alone, or a window's upper end, is therefore no sign that it's stable. In the other limit, if its carbon can also become graphite with no barrier, which may be too easy, the precursor alone still stops up to 650 °C in rev-vdW-DF2. Other residues, or fragments that don't reach bare C, can still shut the face, so that is no sign of stability either. At 75 °C in optB88-vdW the cycles don't settle, but swing, and their mean is given. Such swings need the model's uniform layer, and may not be real. Near or below the simulated amounts of O*, DFT's layers rebuild the face or react, so their saturation is unsure, and a real face may go on reacting.", "rev-vdW-DF2": 0.0, "r²SCAN+rVV10": 0.0, "optB88-vdW": 0.0, "RPBE": 0.0}, {"member": "θ-CuAl₂(001)", "note": "As the precursor lands, a ligand already lets go of much of its hold on the metal, so its binding includes that, and its first barriers aren't those of the whole molecule. Whether a search finds such a form is partly chance, and can make similar precursors' binding differ by over 2 eV. The precursor's carbon has no sink in the model's main runs, so any that stays shuts the face, and limits the growth by assumption. A lack of deposition by the precursor alone, or a window's upper end, is therefore no sign that it's stable. In the other limit, if its carbon can also become graphite with no barrier, which may be too easy, the precursor alone still stops up to 650 °C in rev-vdW-DF2. Other residues, or fragments that don't reach bare C, can still shut the face, so that is no sign of stability either. Near or below the simulated amounts of O*, DFT's layers rebuild the face or react, so their saturation is unsure, and a real face may go on reacting.", "rev-vdW-DF2": 0.0, "r²SCAN+rVV10": 0.0, "optB88-vdW": 0.0, "RPBE": 0.0}, {"member": "θ-CuAl₂(101)", "note": "Any metal from the precursor by itself grows at this compound face's rates, though it would soon cover the face, so such growth may be false. As the precursor lands, a ligand already lets go of much of its hold on the metal, so its binding includes that, and its first barriers aren't those of the whole molecule. Whether a search finds such a form is partly chance, and can make similar precursors' binding differ by over 2 eV. The precursor's carbon has no sink in the model's main runs, so any that stays shuts the face, and limits the growth by assumption. A lack of deposition by the precursor alone, or a window's upper end, is therefore no sign that it's stable. In the other limit, if its carbon can also become graphite with no barrier, which may be too easy, the precursor alone still stops up to 650 °C in rev-vdW-DF2. Other residues, or fragments that don't reach bare C, can still shut the face, so that is no sign of stability either. Near or below the simulated amounts of O*, DFT's layers rebuild the face or react, so their saturation is unsure, and a real face may go on reacting.", "rev-vdW-DF2": 0.0, "r²SCAN+rVV10": 0.0, "optB88-vdW": 0.0, "RPBE": 0.0}], "agreement": {"margin": 25.0, "all methods but RPBE": {"on_each_member's_sign": {"agree": 0, "disagree": 0, "too_close_to_tell": 4}, "on_each_pair's_order": {"agree": 0, "disagree": 0, "too_close_to_tell": 6}}, "all methods": {"on_each_member's_sign": {"agree": 0, "disagree": 0, "too_close_to_tell": 4}, "on_each_pair's_order": {"agree": 0, "disagree": 0, "too_close_to_tell": 6}}, "r²SCAN+rVV10 against rev-vdW-DF2": {"on_each_member's_sign": {"agree": 0, "disagree": 0, "too_close_to_tell": 4}, "on_each_pair's_order": {"agree": 0, "disagree": 0, "too_close_to_tell": 6}, "mean_difference": 0.0, "mean_absolute_difference_as_percent_of_the_mean_size": null, "mean_absolute_difference_in_changes_between_members_as_percent_of_their_mean_size": null}, "optB88-vdW against rev-vdW-DF2": {"on_each_member's_sign": {"agree": 0, "disagree": 0, "too_close_to_tell": 4}, "on_each_pair's_order": {"agree": 0, "disagree": 0, "too_close_to_tell": 6}, "mean_difference": 0.0, "mean_absolute_difference_as_percent_of_the_mean_size": null, "mean_absolute_difference_in_changes_between_members_as_percent_of_their_mean_size": null}, "RPBE against rev-vdW-DF2": {"on_each_member's_sign": {"agree": 0, "disagree": 0, "too_close_to_tell": 4}, "on_each_pair's_order": {"agree": 0, "disagree": 0, "too_close_to_tell": 6}, "mean_difference": 0.0, "mean_absolute_difference_as_percent_of_the_mean_size": null, "mean_absolute_difference_in_changes_between_members_as_percent_of_their_mean_size": null}}}]}